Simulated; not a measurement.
{"material": "Pmn2₁ Ag₃AsS₄(110) on Fm-3m K₂PtCl₆(100)", "family": "junctions of semiconductors and insulators", "design": {"substrate": "K2PtCl6", "film": "Ag3AsS4", "fit": 1}, "method": "One abrupt interface between two stoichiometric slabs in vacuum, at 0 K, with the film strained to the substrate. Indices are on the axes of each space group's standard setting. Each crystal was relaxed beforehand in r²SCAN+rVV10 in VASP. The learned potential PET-MAD ranked its faces and endings, and with D3 chose the arrangement, and but for magnetic metals and some other magnets set the film's thinning and inner displacements and each slab's far face, which DFT holds as they are. r²SCAN+rVV10 in our DFT code (PAW, 480 eV, dipole correction) relaxed up to 6 Å on each side of the interface, and the same atoms of each slab alone, for up to three pairs of endings. The values are those of the pair with the highest work of separation less the cost of its two cuts, which is the potential's less what the bare slabs gain in DFT. Band edges are those of the unstrained bulk crystals in HSE06, plus any spin–orbit shift from r²SCAN in VASP, lined up by the atoms' potentials in each slab's middle, and followed to the interface along any field there.", "check_against_measurements": {"summary": "The valence offsets were compared with published measurements on 103 pairs, whatever face was measured, and the conduction offsets on 40, many of them derived from measured gaps. They were 0.91 and 0.93 eV off (root mean square). Half of the valence offsets were within 0.38 eV, but 19 missed by over 1 eV, and the worst by 3.9 eV. Sorted afterwards, those with a face that is said to be made neutral by a partly filled plane, or with a warning of a field, did no better than predicting no change, and those with a gap of over 6 eV were about 1.2 eV off. The work and the dipole are unchecked. About a fifth of the library was added after this comparison: most of its magnets, ordered alloys and semimetals, every crystal of over 24 atoms, and those with Pr, Nd or a noble gas.", "properties": {"valence offset": {"bar": "missed, with a mean error in a change of 0.92 eV, against a bar of 0.35 and 1.76 for predicting no change", "least_change_taken_as_resolved": "0.95 eV"}, "conduction offset": {"bar": "missed, with a mean error in a change of 0.70 eV, against a bar of 0.35 and 1.42 for predicting no change", "least_change_taken_as_resolved": "0.95 eV"}}}, "known_limit": "Our DFT code often warns that a k-mesh, which is shifted off Γ, lacks the crystal's symmetry. For 107 bulk crystals with that warning, the HSE06 gaps were within 0.1 eV of VASP's. Its effect on the slabs is untested.", "warnings": ["Nothing tests how far the two crystals would react in time, or whether this interface could be grown. Other faces, endings or oxygen contents can give very different values."], "caution": "Some of these results are doubtful; see the notes after them.", "substrate": {"formula": "K2PtCl6", "space_group": "Fm-3m", "lattice_lengths_A": [9.662, 9.662, 9.662], "face": "(100)", "cells_in_the_ending": 1, "outer_planes_before_relaxing": "KCl, PtCl₄ at 2.4 Å (the cut goes through a plane of K₂Cl₂, and leaves it partly filled, with KCl)", "on_the_relaxed_bare_face": "each element's outermost atom lies at a depth of 0.0 Å for Cl, 0.5 Å for K and 2.3 Å for Pt", "hse06_gap_eV": 2.92, "r2scan_rvv10_gap_without_spin_orbit_coupling_eV": 1.95, "spin_orbit_coupling_included": true, "bare_ionisation_energy_eV": 6.54, "bare_electron_affinity_eV": 3.62}, "film": {"formula": "Ag3AsS4", "space_group": "Pmn2_1", "lattice_lengths_A": [7.725, 6.966, 6.558], "face": "(110)", "cells_in_the_ending": 1, "outer_planes_before_relaxing": "AgS, AgS at 0.4 Å, Ag at 0.9 Å, S at 1.4 Å", "on_the_relaxed_bare_face": "each element's outermost atom lies at a depth of 0.0 Å for S, 0.6 Å for Ag and 1.5 Å for As", "note": "The lattice lengths are the unstrained crystal's, and the bare levels the strained film's.", "hse06_gap_eV": 1.59, "r2scan_rvv10_gap_without_spin_orbit_coupling_eV": 0.87, "spin_orbit_coupling_included": true, "bare_ionisation_energy_eV": 6.14, "bare_electron_affinity_eV": 4.56}, "fit": "2 cells of Ag₃AsS₄(110) on 3 of K₂PtCl₆(100), with [001] along [011], in 140.0 Å² and 268 atoms; the film is strained by +4.2% and −1.5% in the plane and −1.5% along its normal", "values": {"valence_offset_eV": 0.67, "conduction_offset_eV": -0.67, "work_of_separation_J_per_m2": 0.17, "shortest_distance_across_A": 2.83, "interface_dipole_eV": 0.27, "alignment": "straddling (type I), with the lower conduction edge in Ag₃AsS₄ and the higher valence edge in Ag₃AsS₄"}, "standard_errors": {}, "definitions": {"valence_offset_eV": "The film's valence edge less the substrate's.", "conduction_offset_eV": "The film's conduction edge less the substrate's.", "work_of_separation_J_per_m2": "The energy to part the interface into two relaxed slabs, with the film still strained.", "shortest_distance_across_A": "The shortest distance between an atom of the substrate and one of the film.", "interface_dipole_eV": "How far joining raises the film's levels against the substrate's, from where a common vacuum level puts them."}, "search": ["the learned potential PET-MAD, with D3's dispersion, relaxed 32 placings, and has a work of separation of 0.17 J/m² for this one", "K₂PtCl₆ ends, before relaxing and in one cell of its face, in KCl, PtCl₄ at 2.4 Å (the cut goes through a plane of K₂Cl₂, and leaves it partly filled, with KCl)", "Ag₃AsS₄ ends, before relaxing and in one cell of its face, in AgS, AgS at 0.4 Å, Ag at 0.9 Å, S at 1.4 Å"], "other_endings": [], "bonding": "shortest distance across 2.83 Å (Ag–Cl, the film's atom first); contacts within 1.17 times their covalent radii and 0.7 Å of both atoms' shortest: Ag–Cl 0.7 per nm² at 2.83 Å, S–K 1.4 per nm² at 3.29–3.30 Å, Ag–K 1.4 per nm² at 3.72–3.75 Å", "structure": {"cell_A": [[6.832, 0.0, 0.0], [0.0, 20.496, 0.0], [0.0, 0.0, 60.48]], "symbols": "K Cl Pt Cl Cl Cl Cl Cl K K Cl Pt Cl Cl Cl Cl Cl K K Cl Pt Cl Cl Cl Cl Cl K K Cl Pt Cl Cl Cl Cl Cl K K Cl Pt Cl Cl Cl Cl Cl K K Cl Pt Cl Cl Cl Cl Cl K K Cl Pt Cl Cl Cl Cl Cl K K Cl Pt Cl Cl Cl Cl Cl K K Cl Pt Cl Cl Cl Cl Cl K K Cl Pt Cl Cl Cl Cl Cl K K Cl Pt Cl Cl Cl Cl Cl K K Cl Pt Cl Cl Cl Cl Cl K Ag S S Ag Ag S S As As S S Ag Ag S S Ag Ag S S Ag Ag S S As As S S Ag Ag S S Ag Ag S S Ag Ag S S As As S S Ag Ag S S Ag Ag S S Ag Ag S S As As S S Ag Ag S S Ag Ag S S Ag Ag S S As As S S Ag Ag S S Ag Ag S S Ag Ag S S As As S S Ag Ag S S Ag Ag S S Ag Ag S S As As S S Ag Ag S S Ag Ag S S Ag Ag S S As As S S Ag Ag S S Ag Ag S S Ag Ag S S As As S S Ag Ag S S Ag Ag S S Ag Ag S S As As S S Ag Ag S S Ag", "substrate_atoms": 108, "positions_from_the_learned_potential_A": [[3.36, 20.49, 7.89], [3.39, 3.41, 7.43], [3.42, 3.41, 9.78], [1.75, 5.04, 9.83], [5.08, 1.77, 9.79], [1.77, 1.76, 9.84], [5.06, 5.06, 9.79], [3.44, 3.41, 12.11], [0.0, 3.41, 12.21], [3.42, 20.49, 12.29], [6.83, 20.49, 12.34], [0.0, 0.0, 14.67], [5.19, 1.65, 14.67], [1.65, 5.19, 14.67], [5.19, 5.19, 14.67], [1.65, 1.65, 14.67], [0.0, 0.0, 17.0], [3.42, -0.0, 17.08], [-0.0, 3.42, 17.08], [3.42, 3.42, 17.17], [3.42, 3.42, 19.5], [1.77, 5.06, 19.5], [5.06, 1.77, 19.5], [1.77, 1.77, 19.5], [5.06, 5.06, 19.5], [3.4, 3.43, 21.83], [6.81, 3.43, 21.89], [3.36, 6.82, 22.0], [6.8, 0.02, 22.03], [0.05, 0.02, 24.35], [5.12, 1.55, 24.37], [1.56, 5.28, 24.54], [5.09, 5.13, 24.31], [1.61, 1.76, 24.27], [6.42, 6.88, 26.77], [6.72, 3.34, 26.26], [3.36, 6.83, 7.89], [3.39, 10.24, 7.43], [3.42, 10.24, 9.78], [1.75, 11.88, 9.83], [5.08, 8.6, 9.79], [1.77, 8.6, 9.84], [5.06, 11.9, 9.79], [3.44, 10.25, 12.11], [0.0, 10.24, 12.21], [3.42, 6.83, 12.29], [6.83, 6.83, 12.34], [-0.0, 6.83, 14.67], [5.19, 8.48, 14.67], [1.65, 12.02, 14.67], [5.19, 12.02, 14.67], [1.65, 8.48, 14.67], [-0.0, 6.83, 17.0], [3.42, 6.83, 17.08], [-0.0, 10.25, 17.08], [3.42, 10.25, 17.17], [3.42, 10.25, 19.5], [1.77, 11.89, 19.5], [5.06, 8.6, 19.5], [1.77, 8.6, 19.5], [5.06, 11.89, 19.5], [3.41, 10.24, 21.83], [6.8, 10.23, 21.9], [3.44, 13.66, 21.96], [0.0, 6.84, 22.12], [6.66, 6.85, 24.44], [4.97, 8.46, 24.3], [1.65, 11.92, 24.24], [5.19, 12.11, 24.36], [1.43, 8.55, 24.52], [0.26, 13.52, 26.72], [6.51, 10.22, 26.44], [3.36, 13.66, 7.89], [3.39, 17.07, 7.43], [3.42, 17.07, 9.78], [1.75, 18.71, 9.83], [5.08, 15.43, 9.79], [1.77, 15.43, 9.84], [5.06, 18.73, 9.79], [3.44, 17.08, 12.11], [0.0, 17.08, 12.21], [3.42, 13.66, 12.29], [6.83, 13.66, 12.34], [-0.0, 13.66, 14.67], [5.19, 15.31, 14.67], [1.65, 18.85, 14.67], [5.19, 18.85, 14.67], [1.65, 15.31, 14.67], [-0.0, 13.66, 17.0], [3.42, 13.66, 17.08], [-0.0, 17.08, 17.08], [3.42, 17.08, 17.17], [3.42, 17.08, 19.5], [1.77, 18.73, 19.5], [5.06, 15.43, 19.5], [1.77, 15.43, 19.5], [5.06, 18.73, 19.5], [3.44, 17.07, 21.83], [0.03, 17.1, 21.9], [3.43, 0.03, 21.93], [6.82, 13.76, 22.08], [0.11, 13.66, 24.39], [5.38, 15.38, 24.55], [1.8, 18.97, 24.25], [5.31, 18.79, 24.39], [1.84, 15.23, 24.37], [0.17, 0.02, 26.7], [0.37, 17.26, 26.29], [5.62, 16.66, 52.44], [1.13, 17.15, 53.05], [4.45, 14.44, 52.59], [2.13, 15.09, 52.03], [5.73, 10.2, 51.07], [1.16, 10.21, 51.97], [4.1, 18.57, 51.69], [1.9, 18.46, 51.49], [5.19, 13.92, 50.61], [0.55, 13.78, 50.59], [4.32, 11.96, 50.1], [1.8, 11.59, 50.01], [5.49, 17.7, 49.65], [1.19, 17.84, 49.48], [4.43, 15.39, 49.15], [1.86, 15.38, 49.01], [5.14, 11.13, 47.86], [0.92, 11.33, 47.69], [4.53, 18.91, 47.57], [2.08, 19.38, 47.54], [5.48, 14.73, 46.98], [1.12, 14.7, 46.62], [4.04, 12.69, 46.18], [1.85, 12.66, 46.22], [5.26, 18.33, 45.58], [0.62, 18.32, 45.61], [4.54, 16.3, 45.17], [2.06, 16.28, 44.82], [5.5, 11.63, 44.25], [1.12, 12.09, 44.22], [4.34, 19.67, 44.1], [1.73, 19.88, 43.93], [5.14, 15.72, 42.76], [0.92, 15.93, 42.6], [4.53, 13.26, 42.48], [2.08, 13.72, 42.44], [5.48, 19.32, 41.89], [1.12, 19.3, 41.52], [4.04, 17.28, 41.08], [1.85, 17.26, 41.12], [5.26, 12.68, 40.48], [0.62, 12.67, 40.52], [4.54, 10.64, 40.08], [2.06, 10.63, 39.73], [5.5, 16.23, 39.16], [1.12, 16.69, 39.12], [4.34, 14.02, 39.01], [1.73, 14.23, 38.83], [5.14, 10.07, 37.67], [0.92, 10.28, 37.51], [4.53, 17.85, 37.38], [2.08, 18.32, 37.35], [5.48, 13.67, 36.79], [1.12, 13.65, 36.43], [4.04, 11.63, 35.99], [1.85, 11.61, 36.03], [5.26, 17.28, 35.39], [0.62, 17.27, 35.43], [4.54, 15.24, 34.98], [2.06, 15.23, 34.63], [5.5, 10.58, 34.06], [1.12, 11.04, 34.03], [4.34, 18.62, 33.92], [1.82, 18.85, 33.86], [5.19, 14.59, 32.54], [0.96, 14.6, 32.48], [4.51, 12.12, 32.16], [1.98, 12.32, 31.86], [5.18, 18.4, 31.55], [0.89, 18.07, 31.6], [3.91, 16.2, 30.97], [1.71, 16.1, 31.05], [5.16, 11.48, 30.14], [0.55, 11.4, 29.9], [4.57, 19.81, 29.58], [2.32, 19.75, 30.51], [5.43, 14.8, 29.51], [0.92, 15.58, 29.09], [4.36, 12.75, 28.57], [2.0, 13.29, 28.92], [5.62, 6.41, 52.44], [1.13, 6.9, 53.05], [4.45, 4.19, 52.59], [2.13, 4.85, 52.03], [5.73, 20.45, 51.07], [1.16, 20.45, 51.97], [4.1, 8.32, 51.69], [1.9, 8.21, 51.49], [5.19, 3.68, 50.61], [0.55, 3.54, 50.59], [4.32, 1.71, 50.1], [1.8, 1.34, 50.01], [5.49, 7.46, 49.65], [1.19, 7.59, 49.48], [4.43, 5.15, 49.15], [1.86, 5.13, 49.01], [5.14, 0.88, 47.86], [0.92, 1.09, 47.69], [4.53, 8.66, 47.57], [2.08, 9.13, 47.54], [5.48, 4.48, 46.98], [1.12, 4.46, 46.62], [4.04, 2.44, 46.18], [1.85, 2.42, 46.22], [5.26, 8.09, 45.58], [0.62, 8.07, 45.61], [4.54, 6.05, 45.17], [2.06, 6.04, 44.82], [5.5, 1.38, 44.25], [1.12, 1.84, 44.22], [4.34, 9.42, 44.1], [1.73, 9.63, 43.93], [5.14, 5.47, 42.76], [0.92, 5.68, 42.6], [4.53, 3.01, 42.48], [2.08, 3.48, 42.44], [5.48, 9.08, 41.89], [1.12, 9.05, 41.52], [4.04, 7.04, 41.08], [1.85, 7.01, 41.12], [5.26, 2.44, 40.48], [0.62, 2.42, 40.52], [4.54, 0.4, 40.08], [2.06, 0.38, 39.73], [5.5, 5.98, 39.16], [1.12, 6.44, 39.12], [4.34, 3.77, 39.01], [1.73, 3.98, 38.83], [5.14, 20.32, 37.67], [0.92, 0.03, 37.51], [4.53, 7.6, 37.38], [2.08, 8.07, 37.35], [5.48, 3.42, 36.79], [1.12, 3.4, 36.43], [4.04, 1.38, 35.99], [1.85, 1.36, 36.03], [5.26, 7.03, 35.39], [0.62, 7.02, 35.43], [4.54, 4.99, 34.98], [2.06, 4.98, 34.63], [5.5, 0.33, 34.06], [1.12, 0.79, 34.03], [4.34, 8.37, 33.92], [1.83, 8.62, 33.89], [5.31, 4.3, 32.59], [1.04, 4.29, 32.47], [4.62, 1.87, 32.13], [2.1, 1.99, 31.96], [5.31, 8.1, 31.61], [0.96, 7.73, 31.63], [4.02, 5.92, 31.08], [1.83, 5.78, 31.06], [5.32, 1.3, 30.1], [0.7, 1.17, 29.93], [4.48, 9.46, 29.69], [2.16, 9.54, 30.46], [5.62, 4.78, 29.47], [1.15, 5.38, 29.04], [4.52, 2.68, 28.6], [2.16, 3.08, 29.2]], "relaxed_positions_A": [[3.36, 20.49, 7.89], [3.39, 3.41, 7.43], [3.42, 3.41, 9.78], [1.75, 5.04, 9.83], [5.08, 1.77, 9.79], [1.77, 1.76, 9.84], [5.06, 5.06, 9.79], [3.44, 3.41, 12.11], [0.0, 3.41, 12.21], [3.42, 20.49, 12.29], [6.83, 20.49, 12.34], [0.0, 0.0, 14.67], [5.19, 1.65, 14.67], [1.65, 5.19, 14.67], [5.19, 5.19, 14.67], [1.65, 1.65, 14.67], [0.0, 0.0, 17.0], [3.42, 0.0, 17.08], [0.0, 3.42, 17.08], [3.42, 3.42, 17.17], [3.42, 3.42, 19.5], [1.77, 5.06, 19.5], [5.06, 1.77, 19.5], [1.77, 1.77, 19.5], [5.06, 5.06, 19.5], [3.41, 3.43, 21.83], [6.81, 3.43, 21.89], [3.35, 6.82, 21.99], [6.8, 0.01, 22.02], [0.05, 0.01, 24.34], [5.13, 1.55, 24.36], [1.56, 5.28, 24.52], [5.09, 5.14, 24.29], [1.61, 1.74, 24.25], [6.44, 6.87, 26.74], [6.73, 3.34, 26.24], [3.36, 6.83, 7.89], [3.39, 10.24, 7.43], [3.42, 10.24, 9.78], [1.75, 11.88, 9.83], [5.08, 8.6, 9.79], [1.77, 8.6, 9.84], [5.06, 11.9, 9.79], [3.44, 10.25, 12.11], [0.0, 10.24, 12.21], [3.42, 6.83, 12.29], [6.83, 6.83, 12.34], [0.0, 6.83, 14.67], [5.19, 8.48, 14.67], [1.65, 12.02, 14.67], [5.19, 12.02, 14.67], [1.65, 8.48, 14.67], [0.0, 6.83, 17.0], [3.42, 6.83, 17.08], [0.0, 10.25, 17.08], [3.42, 10.25, 17.17], [3.42, 10.25, 19.5], [1.77, 11.89, 19.5], [5.06, 8.6, 19.5], [1.77, 8.6, 19.5], [5.06, 11.89, 19.5], [3.41, 10.24, 21.82], [6.8, 10.23, 21.91], [3.44, 13.66, 21.96], [0.01, 6.84, 22.1], [6.67, 6.85, 24.42], [4.99, 8.46, 24.28], [1.66, 11.93, 24.23], [5.2, 12.1, 24.35], [1.44, 8.54, 24.49], [0.26, 13.53, 26.71], [6.52, 10.22, 26.43], [3.36, 13.66, 7.89], [3.39, 17.07, 7.43], [3.42, 17.07, 9.78], [1.75, 18.71, 9.83], [5.08, 15.43, 9.79], [1.77, 15.43, 9.84], [5.06, 18.73, 9.79], [3.44, 17.08, 12.11], [0.0, 17.08, 12.21], [3.42, 13.66, 12.29], [6.83, 13.66, 12.34], [0.0, 13.66, 14.67], [5.19, 15.31, 14.67], [1.65, 18.85, 14.67], [5.19, 18.85, 14.67], [1.65, 15.31, 14.67], [0.0, 13.66, 17.0], [3.42, 13.66, 17.08], [0.0, 17.08, 17.08], [3.42, 17.08, 17.17], [3.42, 17.08, 19.5], [1.77, 18.73, 19.5], [5.06, 15.43, 19.5], [1.77, 15.43, 19.5], [5.06, 18.73, 19.5], [3.44, 17.07, 21.83], [0.03, 17.1, 21.9], [3.44, 0.02, 21.92], [6.82, 13.76, 22.07], [0.11, 13.66, 24.38], [5.37, 15.37, 24.53], [1.79, 18.96, 24.24], [5.31, 18.79, 24.36], [1.82, 15.24, 24.37], [0.16, 0.03, 26.68], [0.33, 17.25, 26.29], [5.6, 16.67, 52.43], [1.11, 17.15, 53.05], [4.43, 14.45, 52.58], [2.11, 15.1, 52.03], [5.7, 10.21, 51.07], [1.13, 10.21, 51.96], [4.08, 18.57, 51.68], [1.88, 18.47, 51.49], [5.17, 13.93, 50.6], [0.53, 13.79, 50.58], [4.29, 11.97, 50.09], [1.78, 11.59, 50.0], [5.47, 17.71, 49.65], [1.17, 17.85, 49.47], [4.41, 15.4, 49.15], [1.84, 15.39, 49.0], [5.12, 11.13, 47.85], [0.9, 11.34, 47.69], [4.51, 18.91, 47.57], [2.06, 19.38, 47.53], [5.46, 14.73, 46.98], [1.1, 14.71, 46.61], [4.01, 12.69, 46.17], [1.83, 12.67, 46.21], [5.24, 18.34, 45.57], [0.6, 18.33, 45.61], [4.52, 16.3, 45.17], [2.04, 16.29, 44.81], [5.47, 11.64, 44.25], [1.1, 12.1, 44.21], [4.32, 19.68, 44.1], [1.71, 19.88, 43.92], [5.12, 15.73, 42.76], [0.9, 15.94, 42.59], [4.51, 13.26, 42.47], [2.06, 13.73, 42.44], [5.46, 19.33, 41.88], [1.1, 19.31, 41.52], [4.01, 17.29, 41.08], [1.83, 17.27, 41.12], [5.24, 12.69, 40.48], [0.6, 12.68, 40.51], [4.52, 10.65, 40.07], [2.04, 10.64, 39.72], [5.47, 16.23, 39.15], [1.1, 16.7, 39.12], [4.32, 14.03, 39.0], [1.71, 14.23, 38.83], [5.12, 10.08, 37.66], [0.9, 10.28, 37.5], [4.51, 17.86, 37.38], [2.06, 18.33, 37.34], [5.46, 13.68, 36.79], [1.1, 13.66, 36.42], [4.01, 11.64, 35.99], [1.83, 11.61, 36.02], [5.24, 17.29, 35.38], [0.6, 17.27, 35.42], [4.52, 15.25, 34.98], [2.04, 15.23, 34.63], [5.47, 10.58, 34.06], [1.1, 11.04, 34.03], [4.32, 18.62, 33.91], [1.8, 18.86, 33.86], [5.21, 14.61, 32.56], [0.95, 14.6, 32.46], [4.5, 12.13, 32.15], [1.97, 12.28, 31.86], [5.18, 18.38, 31.56], [0.89, 18.06, 31.59], [3.92, 16.17, 30.96], [1.72, 16.09, 31.04], [5.15, 11.48, 30.14], [0.55, 11.41, 29.88], [4.56, 19.81, 29.6], [2.32, 19.76, 30.53], [5.47, 14.8, 29.5], [0.94, 15.59, 29.08], [4.36, 12.76, 28.57], [1.99, 13.29, 28.93], [5.6, 6.42, 52.43], [1.11, 6.9, 53.05], [4.43, 4.2, 52.58], [2.11, 4.85, 52.03], [5.7, 20.46, 51.07], [1.13, 20.46, 51.96], [4.08, 8.32, 51.68], [1.88, 8.22, 51.49], [5.17, 3.68, 50.6], [0.53, 3.54, 50.58], [4.29, 1.72, 50.09], [1.78, 1.35, 50.0], [5.47, 7.46, 49.65], [1.17, 7.6, 49.47], [4.41, 5.15, 49.15], [1.84, 5.14, 49.0], [5.12, 0.88, 47.85], [0.9, 1.09, 47.69], [4.51, 8.67, 47.57], [2.06, 9.13, 47.53], [5.46, 4.49, 46.98], [1.1, 4.46, 46.61], [4.01, 2.45, 46.17], [1.83, 2.42, 46.21], [5.24, 8.09, 45.57], [0.6, 8.08, 45.61], [4.52, 6.05, 45.17], [2.04, 6.04, 44.81], [5.47, 1.39, 44.25], [1.1, 1.85, 44.21], [4.32, 9.43, 44.1], [1.71, 9.64, 43.92], [5.12, 5.48, 42.76], [0.9, 5.69, 42.59], [4.51, 3.01, 42.47], [2.06, 3.48, 42.44], [5.46, 9.08, 41.88], [1.1, 9.06, 41.52], [4.01, 7.04, 41.08], [1.83, 7.02, 41.12], [5.24, 2.44, 40.48], [0.6, 2.43, 40.51], [4.52, 0.4, 40.07], [2.04, 0.39, 39.72], [5.47, 5.99, 39.15], [1.1, 6.45, 39.12], [4.32, 3.78, 39.0], [1.71, 3.98, 38.83], [5.12, 20.32, 37.66], [0.9, 0.04, 37.5], [4.51, 7.61, 37.38], [2.06, 8.08, 37.34], [5.46, 3.43, 36.79], [1.1, 3.41, 36.42], [4.01, 1.39, 35.99], [1.83, 1.37, 36.02], [5.24, 7.04, 35.38], [0.6, 7.03, 35.42], [4.52, 5.0, 34.98], [2.04, 4.99, 34.63], [5.47, 0.33, 34.06], [1.1, 0.8, 34.03], [4.32, 8.38, 33.91], [1.81, 8.62, 33.88], [5.32, 4.32, 32.61], [1.03, 4.29, 32.46], [4.61, 1.88, 32.12], [2.1, 1.97, 31.96], [5.31, 8.08, 31.62], [0.97, 7.73, 31.62], [4.03, 5.91, 31.07], [1.83, 5.78, 31.05], [5.32, 1.3, 30.1], [0.7, 1.17, 29.92], [4.48, 9.46, 29.7], [2.15, 9.55, 30.47], [5.62, 4.78, 29.48], [1.14, 5.36, 29.04], [4.53, 2.68, 28.6], [2.17, 3.07, 29.21]], "largest_force_eV_per_A": 0.027}, "notes_on_the_results": {"warnings": ["K₂PtCl₆'s bare levels, and so the dipole, are those of its partly filled plane, and may be far from a real surface's. So may the line-up, where the crystals hardly bond."]}, "run_times": ["structure search with the learned potential PET-MAD and D3 (268 atoms): 963 s on 16 vCPUs (AMD EPYC).", "r²SCAN+rVV10 potentials and edges of a bulk crystal in our DFT code, 2 runs (9 to 16 atoms): 11 to 13 s each on 16 vCPUs (AMD EPYC).", "HSE06 band edges of a bulk crystal in our DFT code, 2 runs (9 to 16 atoms): 12 to 14 s each on 16 vCPUs (AMD EPYC, Intel Xeon).", "r²SCAN+rVV10 relaxation of a slab in our DFT code, 3 runs (108 to 268 atoms): 95 to 765 s each on 16 vCPUs (AMD EPYC).", "r²SCAN+rVV10 single point of a slab in our DFT code (268 atoms): 359 s on 60 vCPUs (AMD EPYC).", "r²SCAN+rVV10 single point of a slab in our DFT code, 2 runs (108 to 160 atoms): 120 to 308 s each on 16 vCPUs (AMD EPYC)."]}